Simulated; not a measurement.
{"formula": "Sb3O2S3", "space_group": "I4/mmm", "property": "band gap", "method": {"name": "HSE06, without phonons or spin–orbit coupling, but for the values that name the coupling", "program": "dft", "known_error": "In our tests on 27 semiconductors to which it gave under 1 eV, HSE06 missed the measured gap by 0.2 eV on average."}, "notes": ["HSE06's band edges were sought on its k-mesh, at points where the ground state's bands lie at or near their edges, and where its own levels pointed to a narrower gap. So a place that symmetry doesn't fix is usually taken from those bands, and is only rough.", "The change that spin–orbit coupling makes to the gap is from HSE06 made self-consistent with it.", "In our tests on 16 gaps under 4 eV, HSE06 with the coupling was 0.2 eV narrower than measured on average, and it can be 1 eV narrower in an ionic crystal.", "Coordinates of k are in the reciprocal axes of the conventional cell."], "caution": "Some of these results are doubtful; see the notes after them.", "values": {"band_gap_eV": 0.42, "gap_type": "direct", "valence_top_at": "near k = (0.49, 0, 0.99)", "conduction_bottom_at": "near k = (0.49, 0, 0.99)", "least_direct_gap_eV": 0.42, "band_gap_with_spin_orbit_eV": 0.26, "least_direct_gap_with_spin_orbit_eV": 0.26}, "structure": {"cell": {"a": 3.828, "c": 41.307}, "sites": [["Sb", "4e", 0, 0, 0.0562], ["Sb", "4e", 0, 0, 0.2055], ["Sb", "4e", 0, 0, 0.3846], ["O", "8g", 0, 0.5, 0.0858], ["S", "4e", 0, 0, 0.1472], ["S", "4e", 0, 0, 0.2881], ["S", "4e", 0, 0, 0.4752]], "relaxed_in": "r²SCAN+rVV10", "starting_structure": "a guess, made by putting other elements into another crystal's structure, and relaxing or resizing it with learned potentials"}, "ground_state": {"method": "r²SCAN+rVV10", "program": "dft", "energy_above_hull_meV_per_atom": 110, "band_gap_eV": 0.0, "band_gap_with_spin_orbit_eV": 0.0, "magnetic_order": "none"}, "notes_on_the_results": {"notes": ["In so narrow a gap the coupling may have inverted the bands, which this calculation doesn't check.", "The remaining notes are on the crystal's structure and ground state.", "The ground state's bands, in r²SCAN+rVV10, touch or overlap only slightly, and that functional can close a real gap."]}, "run_times": {"this_property": ["HSE06 single point with band energies, 8 runs (16 atoms): from 18 s (25 k-points, bands at 4 k-points) to 35 s (49 k-points, bands at 11 k-points) on 16 vCPUs (AMD EPYC), summing to 3.5 min.", "HSE06+SOC single point with band energies, 4 runs (16 atoms, 49 k-points): from 2.4 min (bands at 2 k-points) to 3.4 min (bands at 11 k-points) on 32 vCPUs (AMD EPYC), summing to 12 min.", "Together these used 7.2 vCPU-hours."]}}